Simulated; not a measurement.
{"property": "how strain changes a point defect's energies", "host": "wurtzite GaN", "formula": "GaN", "defect": "Li on a site of Ga paired with S on a site of N", "symbol": "Li_Ga–S_N", "method": "Plane-wave PAW DFT, in a supercell of 300 sites with one k-point at Γ, Gaussian smearing of 0.01 eV and no symmetry, at 0 K and without vibrations, dispersion or spin–orbit coupling. Each charge starts from its own lowest site, structure and spin, which a search of many sites, rebonded shapes and random moves had found in r²SCAN and HSE06, without strain and with an older build. HSE06 relaxed the atoms to 0.005 eV/Å without strain, and to 0.01 at each strain of the series. DD-r²SCAN, r²SCAN and HSEsol each moved the atoms again, without strain. Each method has its own lattice and elastic constants, and its cutoff's middle is 510 eV in HSE06, 570 eV in DD-r²SCAN, 570 eV in r²SCAN and 570 eV in HSEsol. DD-r²SCAN is a dielectric-dependent global hybrid on r²SCAN, whose 18.4% of exact exchange is the inverse of r²SCAN's optical permittivity. G₀W₀ gives only the slope of the host's gap, on r²SCAN's orbitals and lattice and among 6×6×2 k-points, and warned that its gap or screening isn't converged. Each relaxed cell was searched for lower electronic states, with an open shell's net spin held. A strained one starts from the unstrained structure and magnetic order, so another form may come lower under strain. Dipoles come from the stress less the perfect supercell's, averaged over the defect's own symmetry. Charged formation energies have Kumagai and Oba's correction, with r²SCAN's static permittivity and its slope in the strain. Their dipoles take the band edge's own slope, in place of the program's estimated offset.", "known_error": "Against measurements, and as a share of their mean size, HSE06 missed the volumes of 12 dopants in Si, Ge, GaAs and diamond by 20% on average, the pressure shifts of 16 levels in Si, Ge, GaAs and InP by 19%, and the traceless dipoles of 6 defects in Si and diamond by 26%, with every clear sign right. Most of those levels' shifts are largely the band's own. No other host was checked, and so no oxide or nitride.", "definitions": "Strain and stress are positive in tension. The conventional cell's a lies along x and its b in the plane of x and y, and tensors are listed as xx, yy, zz, yz, xz and xy. The elastic dipole is minus the formation energy's slope in the strain, with the atoms' chemical potentials fixed. The relaxation volume is that energy's slope in the pressure, where 1 Å³ is 6.24 meV/GPa. It's the crystal's change of volume at a fixed number of sites. An atom's listed neighbours are only its nearest, and may leave out bonds that are over about a tenth longer. A charged defect's values depend on where its electrons go, and have the Fermi level tied to the valence band's top unless they name the conduction band. Where a strain splits either edge, dipoles and slopes take its mean, while the series takes the highest valence state and the lowest conduction one. Under biaxial strain the crystal is a film on the named plane with a free face, and under uniaxial stress a bar along the named direction with free sides, both by linear elasticity. Slopes are for the printed orientation under each equivalent plane or direction. The series takes at each sign the one that lowers the energy most, as if the defect could turn. Each charge is oriented and turned by itself, so the difference of two charges' printed slopes needn't be a level's. The values hold only for the printed form and its copies under the host's symmetry. Any form on an unlike site or along an unlike bond (basal instead of along c, or the reverse) wasn't strained, though it can lie close in energy and have slopes of the other sign.", "notes": ["r²SCAN has no value for the charge +1, since its spin was shared out differently."], "host_crystal": {"space_group": "P6_3mc", "a_b_c_Å": {"HSE06": [3.185, 3.185, 5.178], "DD-r²SCAN": [3.171, 3.171, 5.157], "r²SCAN": [3.184, 3.184, 5.184], "HSEsol": [3.162, 3.162, 5.143]}, "volume_per_atom_Å3": {"HSE06": 11.37, "DD-r²SCAN": 11.23, "r²SCAN": 11.38, "HSEsol": 11.13}, "bulk_modulus_GPa": {"HSE06": 199, "DD-r²SCAN": 209, "r²SCAN": 196, "HSEsol": 210}, "elastic_constants_in_HSE06_GPa": {"C11": 368, "C12": 134, "C13": 96, "C33": 402, "C44": 101, "C66": 117}, "band_gap_eV": {"HSE06": 3.22, "DD-r²SCAN": 3.81, "r²SCAN": 2.37, "HSEsol": 3.33}, "gap_under_pressure_meV_per_GPa": {"HSE06": 38.6, "DD-r²SCAN": 37.6, "r²SCAN": 35.7, "HSEsol": 36.7, "G₀W₀": 46.2}, "dipole_to_add_per_unit_charge_for_the_conduction_band_in_HSE06_eV": [5.9, 5.9, 11.2, 0.0, 0.0, 0.0]}, "states": [{"charge": 1, "net_spin_μB": 2, "structure_in_HSE06": {"point_group_within_0.04_Å": "m", "in_words": "One Li has 1 N at 1.88 Å, 2 N at 2.12 Å, 1 S at 2.29 Å and 1 Ga at 2.69 Å, and lies 0.64 Å from a site of Ga, which in the perfect crystal has 4 neighbours at a mean 1.95 Å. One S has 3 Ga at 2.26 to 2.29 Å and 1 Li at 2.29 Å, and lies 0.30 Å from a site of N, which in the perfect crystal has 4 neighbours at a mean 1.95 Å. The largest moments, in μB, are 0.69 on N and 0.69 on N.", "nearest_atoms_Å": ["Li 0.00 0.07 -1.14", "S 0.00 -0.07 1.14", "N 0.00 1.95 -1.23", "N 1.79 -1.06 -1.22", "N -1.79 -1.06 -1.22", "Ga 1.77 -1.06 2.14", "Ga -1.77 -1.06 2.14", "Ga 0.00 2.01 2.11", "Ga 0.00 1.90 -3.12"]}, "Bader_charges_and_volumes_in_HSE06": "Li +0.87 e and 3.0 Å³; S -1.06 e and 22.3 Å³; the perfect host's Ga +1.69 e and 9.1 Å³; the perfect host's N -1.69 e and 13.7 Å³", "elastic_dipole_eV": {"HSE06": [17.9, 19.1, 10.2, -1.9, 0.0, 0.0], "DD-r²SCAN": [18.9, 20.0, 10.7, -1.9, 0.0, 0.0], "HSEsol": [17.8, 19.1, 9.9, -2.0, 0.0, 0.0]}, "relaxation_volume_Å3": {"HSE06": 12.7, "DD-r²SCAN": 12.6, "HSEsol": 11.9}, "relaxation_volume_with_the_Fermi_level_at_the_conduction_band_Å3": {"HSE06": 18.8, "DD-r²SCAN": 18.7, "HSEsol": 17.8}, "slopes_of_the_formation_energy": {"meV_per_%_of_biaxial_strain": {"(0 0 1)": {"HSE06": -321, "DD-r²SCAN": -336, "HSEsol": -320}}, "meV_per_%_of_strain_under_uniaxial_stress": {"[1 0 0]": {"HSE06": -101, "DD-r²SCAN": -106, "HSEsol": -99}, "[1 1 0], [0 1 0]": {"HSE06": -113, "DD-r²SCAN": -117, "HSEsol": -111}}}}, {"charge": 0, "net_spin_μB": 1, "structure_in_HSE06": {"point_group_within_0.04_Å": "m", "in_words": "One Li has 2 N at 1.91 Å, 1 N at 2.24 Å and 1 S at 2.25 Å, and lies 0.53 Å from a site of Ga, which in the perfect crystal has 4 neighbours at a mean 1.95 Å. One S has 3 Ga at 2.23 to 2.25 Å and 1 Li at 2.25 Å, and lies 0.22 Å from a site of N, which in the perfect crystal has 4 neighbours at a mean 1.95 Å. The largest moments, in μB, are 0.70 on N.", "nearest_atoms_Å": ["Li 0.08 0.05 -1.12", "S -0.08 -0.05 1.12", "N 1.65 -1.02 -1.32", "N -0.06 1.94 -1.32", "Ga -1.84 -1.06 2.05", "N -1.85 -1.07 -1.33", "Ga 1.72 -1.05 2.02", "Ga -0.06 2.01 2.02"]}, "Bader_charges_and_volumes_in_HSE06": "Li +0.87 e and 2.9 Å³; S -1.07 e and 22.0 Å³", "elastic_dipole_eV": {"HSE06": [15.5, 16.4, 12.4, -0.8, -1.3, -0.8], "DD-r²SCAN": [16.1, 17.0, 12.9, -0.8, -1.4, -0.8], "r²SCAN": [13.1, 15.1, 12.5, -0.4, -0.7, -1.7], "HSEsol": [15.4, 16.4, 12.4, -0.8, -1.4, -0.9]}, "relaxation_volume_Å3": {"HSE06": 11.9, "DD-r²SCAN": 11.8, "r²SCAN": 11.1, "HSEsol": 11.2}, "slopes_of_the_formation_energy": {"meV_per_%_of_biaxial_strain": {"(0 0 1)": {"HSE06": -259, "DD-r²SCAN": -269, "r²SCAN": -223, "HSEsol": -255}}, "meV_per_%_of_strain_under_uniaxial_stress": {"[1 0 0], [1 1 0]": {"HSE06": -82, "DD-r²SCAN": -85, "r²SCAN": -63, "HSEsol": -79}, "[0 1 0]": {"HSE06": -100, "DD-r²SCAN": -102, "r²SCAN": -101, "HSEsol": -99}}}}, {"charge": -1, "net_spin_μB": 0, "structure_in_HSE06": {"point_group_within_0.1_Å": "m", "in_words": "One Li has 3 N at 1.97 to 1.98 Å and 1 S at 2.22 Å, and lies 0.42 Å from a site of Ga, which in the perfect crystal has 4 neighbours at a mean 1.95 Å. One S has 1 Li at 2.22 Å and 3 Ga at 2.22 to 2.24 Å, and lies 0.15 Å from a site of N, which in the perfect crystal has 4 neighbours at a mean 1.95 Å.", "nearest_atoms_Å": ["Li -0.91 0.52 0.37", "S 0.91 -0.52 -0.37", "N -2.27 -0.64 -0.44", "N -0.58 2.29 -0.44", "N -0.58 0.33 2.31", "Ga 1.02 -2.63 0.31", "Ga 2.79 0.43 0.31", "Ga 1.01 -0.58 -2.61"]}, "Bader_charges_and_volumes_in_HSE06": "Li +0.86 e and 2.8 Å³; S -1.08 e and 21.6 Å³", "elastic_dipole_eV": {"HSE06": [12.2, 12.7, 15.6, -0.3, 0.5, 0.4], "DD-r²SCAN": [12.7, 13.2, 16.3, -0.3, 0.5, 0.4], "r²SCAN": [11.7, 12.2, 15.4, -0.3, 0.5, 0.4], "HSEsol": [12.3, 12.7, 15.8, -0.3, 0.5, 0.4]}, "relaxation_volume_Å3": {"HSE06": 10.9, "DD-r²SCAN": 10.8, "r²SCAN": 10.7, "HSEsol": 10.4}, "relaxation_volume_with_the_Fermi_level_at_the_conduction_band_Å3": {"HSE06": 4.7, "DD-r²SCAN": 4.7, "r²SCAN": 5.0, "HSEsol": 4.5}, "slopes_of_the_formation_energy": {"meV_per_%_of_biaxial_strain": {"(0 0 1)": {"HSE06": -174, "DD-r²SCAN": -180, "r²SCAN": -167, "HSEsol": -171}}, "meV_per_%_of_strain_under_uniaxial_stress": {"[1 0 0], [0 1 0]": {"HSE06": -56, "DD-r²SCAN": -57, "r²SCAN": -53, "HSEsol": -54}, "[1 1 0]": {"HSE06": -66, "DD-r²SCAN": -67, "r²SCAN": -63, "HSEsol": -63}}}}], "levels": [{"transition": "(+1/0)", "above_the_valence_band_eV": {"HSE06": 0.37, "DD-r²SCAN": 0.64, "HSEsol": 0.32}, "growth_of_its_distance_from_the_valence_band_meV_per_GPa": {"HSE06": -5, "DD-r²SCAN": -5, "HSEsol": -4}, "growth_of_its_distance_from_the_conduction_band_meV_per_GPa": {"HSE06": 44, "DD-r²SCAN": 43, "HSEsol": 41}}, {"transition": "(0/-1)", "notes": ["These charges' lowest forms are different centres, on unlike sites, along unlike axes or with their parts exchanged. So this level and its shifts hold only if the defect can move from one to the other."], "above_the_valence_band_eV": {"HSE06": 0.82, "DD-r²SCAN": 1.1, "r²SCAN": 0.41, "HSEsol": 0.76}, "growth_of_its_distance_from_the_valence_band_meV_per_GPa": {"HSE06": -6, "DD-r²SCAN": -6, "r²SCAN": -3, "HSEsol": -5}, "growth_of_its_distance_from_the_conduction_band_meV_per_GPa": {"HSE06": 45, "DD-r²SCAN": 44, "r²SCAN": 38, "HSEsol": 42}}], "agreement_of_the_methods": "Each of the defect's volumes and slopes has 3 to 4 methods. Of the 18 that aren't close to zero, they agree on every sign, and their range is a median 7% of the largest size. They agree on the order of the charges' volumes.", "series_in_HSE06": {"hydrostatic_pressure": {"volume_change_%": [-1.5, 0.0, 1.5], "pressure_GPa": [3.09, 0.0, -2.88], "band_gap_eV": [3.341, 3.225, 3.11], "charge_+1": {"change_in_formation_energy_meV": [232, 0, -237], "the_same_at_the_conduction_band_meV": [348, 0, -352], "mean_distance_from_Li_to_its_1_nearest_N_Å": [1.871, 1.88, 1.889], "mean_distance_from_S_to_its_3_nearest_Ga_Å": [2.262, 2.27, 2.279]}, "charge_0": {"change_in_formation_energy_meV": [219, 0, -223], "mean_distance_from_Li_to_its_2_nearest_N_Å": [1.897, 1.91, 1.921], "mean_distance_from_S_to_its_3_nearest_Ga_Å": [2.234, 2.243, 2.253]}, "charge_-1": {"change_in_formation_energy_meV": [201, 0, -204], "mean_distance_from_Li_to_its_3_nearest_N_Å": [1.952, 1.971, 1.99], "mean_distance_from_S_to_its_1_nearest_Li_Å": [2.202, 2.219, 2.236]}, "(+1/0)_above_the_valence_band_eV": [0.357, 0.371, 0.385], "(0/-1)_between_different_centres_above_the_valence_band_eV": [0.804, 0.822, 0.841]}, "biaxial_strain_on_(0 0 1)": {"strain_%": [-2.0, -1.0, 0.0, 1.0, 2.0], "stress_GPa": [-9.77, -4.71, 0.0, 4.37, 8.4], "volume_change_per_unit_strain": 1.52, "band_gap_eV": [3.321, 3.282, 3.225, 3.094, 2.944], "rise_of_the_valence_top_beyond_its_mean_slope_meV": [15, 4, 0, 62, 137], "charge_+1": {"change_in_formation_energy_meV": [601, 312, 0, -270, -548], "the_same_at_the_conduction_band_meV": [697, 369, 0, -401, -829], "mean_distance_from_Li_to_its_1_nearest_N_Å": [1.852, 1.865, 1.88, 1.895, 1.909], "mean_distance_from_S_to_its_3_nearest_Ga_Å": [2.244, 2.257, 2.27, 2.284, 2.298]}, "charge_0": {"change_in_formation_energy_meV": [473, 248, 0, -269, -556], "mean_distance_from_Li_to_its_2_nearest_N_Å": [1.87, 1.889, 1.91, 1.929, 1.95], "mean_distance_from_S_to_its_3_nearest_Ga_Å": [2.219, 2.231, 2.243, 2.257, 2.27]}, "charge_-1": {"change_in_formation_energy_meV": [314, 166, 0, -241, -502], "mean_distance_from_Li_to_its_3_nearest_N_Å": [1.938, 1.954, 1.971, 1.989, 2.007], "mean_distance_from_S_to_its_1_nearest_Li_Å": [2.177, 2.197, 2.219, 2.241, 2.265]}, "(+1/0)_above_the_valence_band_eV": [0.243, 0.307, 0.371, 0.372, 0.363], "(0/-1)_between_different_centres_above_the_valence_band_eV": [0.664, 0.74, 0.822, 0.851, 0.876]}, "uniaxial_stress_along_[1 0 0]_unless_another_is_named": {"strain_%": [-1.0, 0.0, 1.0], "stress_GPa": [-3.15, 0.0, 3.02], "volume_change_per_unit_strain": 0.52, "band_gap_eV": [3.206, 3.225, 3.166], "rise_of_the_valence_top_beyond_its_mean_slope_meV": [39, 0, 36], "charge_+1": {"direction": ["[1 0 0]", null, "[1 1 0]"], "change_in_formation_energy_meV": [133, 0, -83], "the_same_at_the_conduction_band_meV": [114, 0, -142], "mean_distance_from_Li_to_its_1_nearest_N_Å": [1.873, 1.88, 1.885], "mean_distance_from_S_to_its_3_nearest_Ga_Å": [2.266, 2.27, 2.275]}, "charge_0": {"direction": ["[1 0 0]", null, "[0 1 0]"], "change_in_formation_energy_meV": [76, 0, -103], "mean_distance_from_Li_to_its_2_nearest_N_Å": [1.904, 1.91, 1.92], "mean_distance_from_S_to_its_3_nearest_Ga_Å": [2.239, 2.243, 2.247]}, "charge_-1": {"direction": ["[1 0 0]", null, "[1 1 0]"], "change_in_formation_energy_meV": [15, 0, -104], "mean_distance_from_Li_to_its_3_nearest_N_Å": [1.967, 1.971, 1.981], "mean_distance_from_S_to_its_1_nearest_Li_Å": [2.209, 2.219, 2.222]}, "(+1/0)_above_the_valence_band_eV": [0.313, 0.371, 0.351], "(0/-1)_between_different_centres_above_the_valence_band_eV": [0.762, 0.822, 0.821]}}, "run_times": ["HSE06 relaxation and search for lower states of the perfect supercell, in the DFT code (300 atoms): 44 s on one H100.", "HSE06 relaxation and search for lower states, in the DFT code, 3 runs (300 atoms): 54 to 58 s each on one H100.", "HSE06 relaxations and searches for lower states under strain of the perfect supercell, in the DFT code, 5 runs (300 atoms): 83 to 145 s each on one H200.", "HSE06 relaxations and searches for lower states under strain, in the DFT code, 3 runs (300 atoms): 330 to 372 s each on one H100.", "DD-r²SCAN relaxation and search for lower states of the perfect supercell, in the DFT code (300 atoms): 58 s on one H200.", "DD-r²SCAN relaxation and search for lower states, in the DFT code, 3 runs (300 atoms): 66 to 76 s each on one H100.", "r²SCAN relaxation and search for lower states of the perfect supercell, in the DFT code (300 atoms): 103 s on 32 vCPUs (AMD EPYC).", "r²SCAN relaxation and search for lower states, in the DFT code, 3 runs (300 atoms): 124 to 609 s each on 32 vCPUs (AMD EPYC 9755).", "HSEsol relaxation and search for lower states of the perfect supercell, in the DFT code (300 atoms): 53 s on one H200.", "HSEsol relaxation and search for lower states, in the DFT code, 3 runs (300 atoms): 64 to 73 s each on one H100."]}